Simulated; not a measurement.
{"property": "nucleation of a metal on a surface: a small cluster", "metal": "Re", "atoms": 2, "substrate": "bare InP(110)", "series": ["Re clusters on bare InP(110), by the number of atoms", "Clusters of 2 atoms on bare InP(110), by the metal", "Clusters of 2 Re atoms, by the substrate"], "slab": "The slab was cut from the bulk crystal, with 5 atomic layers and a bare, relaxed back. The lowest 2 are held. Its cell has 60 atoms.", "method": "Plane-wave PAW DFT, with a dipole correction, a 2×2 k-mesh shifted off Γ and 0.03 eV of Gaussian smearing, from which the energies are extrapolated to none. r²SCAN+rVV10 (cutoff 450 eV) chose the structures. PBEsol (420 eV) and rev-vdW-DF2 (420 eV) relaxed those again wherever they give a value, with no wider search. All are on r²SCAN+rVV10's lattice. HSE06+D3(BJ) (420 eV) gives single points on r²SCAN+rVV10's structures. In the DFT code each final energy had a search for lower electronic states with collinear spins, which doesn't try every magnetic order. There is no spin–orbit, zero-point or thermal term, and no vibrations were calculated. The free atom is in each method's lowest state, which needn't be the real atom's.", "search": "The learned potentials PET-MAD-S v1.6.0 and PET-OMat-S v1.0.0 (with D3) and a third one relaxed 430 random, grown and altered starts, and any that split or came within 4.3 Å of its periodic image was dropped. r²SCAN+rVV10 at 450 eV on a 1×1 k-mesh shifted off Γ began to relax 8 of their low structures, and went on with 2, of which 2 had the full settings. A potential also chose some of the relaxations' steps, but every structure here ends on DFT's own forces (at most 0.06 eV/Å, or 0.08 in the other relaxed methods). In rev-vdW-DF2 the lone adatom is a lower one, at another site or spin than the one that is printed, from a separate search for its diffusion in the same cell. The clusters had no such search, so that is left out of the agreement on the binding's sign.", "definitions": "On the learned potentials most of this metal's clusters break bonds of this surface, so flat and heaped ones aren't compared. The energies are of the lowest structure that was met by relaxing clusters onto the surface, and include any reaction, so the binding against free atoms is only a lower bound. A positive binding is a gain.", "known_errors": "This method missed our own marks against measurements. In r²SCAN+rVV10, dimers' binding on metals had a median error of 47% (0.09 eV; always guessing the measured median gives 34%), too strong in 6 of 14, with the right sign in 10 of 11 changes over 0.1 eV. Lone atoms' binding, nearly all on metals, had a median error of 26% (0.53 eV; always guessing the measured median gives 15%), too strong in 21 of 26, with the right sign in 48 of 62 changes over 0.1 eV. Whether the flat cluster of six is the lower gave the observed wetting in 50 of 59 pairs, and wrongly said 'wets' in 9 and 'does not wet' in 0, while guessing that metals alone are wetted gets 50. No nitride, silica or passivated face was among these. A search of twice the effort from another seed, on 5 random pairs of this sort, ended over 0.1 eV lower for 3 of 10 structures and as much higher for 1 (by at most 0.6 eV, or 4% of that one's binding against free atoms).", "doubts": ["Some of these results are doubtful; see the notes after them."], "energies_eV": {"binding per atom, against lone adatoms": {"r²SCAN+rVV10": 1.03, "PBEsol": 1.13, "rev-vdW-DF2": 1.0, "HSE06+D3(BJ)": 1.18}, "energy per atom over the bulk metal": {"r²SCAN+rVV10": 2.37, "PBEsol": 2.03, "rev-vdW-DF2": 2.01}, "binding per atom, against free atoms": {"r²SCAN+rVV10": 5.59, "PBEsol": 6.76, "rev-vdW-DF2": 6.08, "HSE06+D3(BJ)": 5.1}}, "agreement_on_the_sign": {"binding per atom, against lone adatoms": "all 3 methods agree"}, "structures_in_r²SCAN+rVV10": {"surface_cell_ang": [[12.49, 0.0], [0.0, 11.77]], "lowest": {"shape": "a line", "distances_between_neighbours_ang": [2.79], "each_atom's_nearest_in_the_slab_ang": ["P 2.23, P 2.27, P 2.37, P 2.47", "P 2.18, P 2.35, P 2.36"], "heights_over_the_clean_slab's_highest_atom_but_H_ang": [-1.1, -0.49], "slab_bonds_parted": {"In–P": 6}, "largest_move_of_a_slab_atom_but_H_ang": 2.83, "bader_charge_e": 0.39, "atoms'_Hirshfeld_moments_muB": [0.0, 0.0], "moment_of_the_cell_muB": 0.0, "highest_filled_and_lowest_empty_level_on_the_mesh_from_the_vacuum_eV": [-4.81, -4.21], "binding_within_the_cluster_lifted_off_and_frozen_eV": 1.24, "binding_of_that_frozen_cluster_to_the_slab_eV": 9.95, "distance_to_its_periodic_image_ang": 10.3, "atoms_from_its_middle_ang": ["Re -1.16 0.72 -0.30", "Re 1.16 -0.72 0.30"], "nearest_slab_atoms_ang": ["P 2.42 -0.10 1.97", "P -0.99 -0.84 1.28", "P -2.80 -0.02 -1.67", "P 0.96 0.94 -1.35", "P -0.82 2.98 0.62", "In -3.29 1.95 0.70", "In 2.08 -3.31 0.26", "In 3.15 -1.06 -1.58", "In -0.90 -2.14 -1.18", "In 1.66 2.23 0.78"]}}, "states_in_HSE06+D3(BJ)": {"lowest": {"moment_of_the_cell_muB": 0.0, "highest_filled_and_lowest_empty_level_on_the_mesh_from_the_vacuum_eV": [-4.86, -4.0]}, "clean slab": {"band_edges_from_the_vacuum_on_a_2x2_mesh_through_Gamma_eV": [-5.6, -3.9]}}, "lone_adatom": {"binding_against_the_free_atom_eV": {"r²SCAN+rVV10": 4.57, "PBEsol": 5.62, "rev-vdW-DF2": 5.07, "HSE06+D3(BJ)": 3.92}, "in_r²SCAN+rVV10": {"each_atom's_nearest_in_the_slab_ang": ["P 2.14, P 2.26, P 2.43"], "heights_over_the_clean_slab's_highest_atom_but_H_ang": [-0.5], "slab_bonds_parted": {"In–P": 3}, "largest_move_of_a_slab_atom_but_H_ang": 3.16, "bader_charge_e": 0.11, "atoms'_Hirshfeld_moments_muB": [0.4], "moment_of_the_cell_muB": 1.0, "highest_filled_and_lowest_empty_level_on_the_mesh_from_the_vacuum_eV": [-4.8, -4.29]}}, "free_atom's_unpaired_electrons": {"r²SCAN+rVV10": 5.0, "PBEsol": 5.0, "rev-vdW-DF2": 5.0, "HSE06+D3(BJ)": 5.0}, "bulk_metal_cohesive_energy_eV": {"r²SCAN+rVV10": 7.96, "PBEsol": 8.79, "rev-vdW-DF2": 8.08}, "clean_slab_in_r²SCAN+rVV10": {"band_edges_from_the_vacuum_on_a_2x2_mesh_through_Gamma_eV": [-5.41, -4.07]}, "notes_on_the_results": {"doubts": ["Under the lowest cluster, a slab atom over 4.5 Å away moved by 0.4 Å, so its energy may include a change of the surface itself.", "An atom of the lowest cluster lies 1.1 Å below the slab's highest atom but H, and so in the surface or a hollow of it.", "On the learned potentials, bonds of the slab parted under 69% of the clusters of four that were let down on it. Such structures are many, so a lower one may well have been missed, for the lone adatom too."]}, "run_times": ["relaxations with a learned potential, and not DFT, 3 runs (61 to 62 atoms): 3 to 13 s each on one shared H100.", "search for a cluster's structures on the learned potential PET-MAD-S v1.6.0, 2 runs (61 to 62 atoms): 166 to 726 s each on 8 vCPUs (AMD EPYC, Intel Xeon).", "search for a cluster's structures on the learned potential PET-OMat-S v1.0.0, 2 runs (61 to 62 atoms): 153 to 678 s each on 8 vCPUs (AMD EPYC, Intel Xeon).", "r²SCAN+rVV10 points of a first look at a cluster, in the DFT code, 10 runs (61 to 62 atoms): 12 to 27 s each on one H100.", "r²SCAN+rVV10 points of a first look at a cluster (first steps chosen on PET-MAD-S v1.6.0, corrected to them), in the DFT code, 3 runs (61 to 62 atoms): 21 to 34 s each on one H100.", "r²SCAN+rVV10 points of a first look at a cluster (first steps chosen on PET-OMat-S v1.0.0, corrected to them), in the DFT code, 3 runs (61 to 62 atoms): 19 to 23 s each on one H100.", "r²SCAN+rVV10 points that relax a cluster (first steps chosen on PET-OMat-S v1.0.0, corrected to them), in the DFT code, 2 runs (61 to 62 atoms): 14 to 19 s each on one H100.", "r²SCAN+rVV10 points that relax a cluster (first steps chosen on PET-MAD-S v1.6.0, corrected to them), in the DFT code (62 atoms): 25 s on one H100.", "r²SCAN+rVV10 points that relax a cluster, with the search for lower states (first steps chosen on PET-OMat-S v1.0.0, corrected to them), in the DFT code, 2 runs (61 to 62 atoms): 27 to 28 s each on one H100.", "r²SCAN+rVV10 points that relax a cluster, with the search for lower states (first steps chosen on PET-MAD-S v1.6.0, corrected to them), in the DFT code (62 atoms): 28 s on one H100.", "PBEsol points that relax a cluster, with the search for lower states (first steps chosen on PET-OMat-S v1.0.0, corrected to them), in the DFT code, 2 runs (61 to 62 atoms): 25 to 30 s each on one H100.", "rev-vdW-DF2 points that relax a cluster, with the search for lower states (first steps chosen on PET-OMat-S v1.0.0, corrected to them), in the DFT code, 2 runs (61 to 62 atoms): 24 to 32 s each on one H100.", "HSE06+D3(BJ) single point of a cluster on its slab, with the search for lower states, in the DFT code, 2 runs (61 to 62 atoms): 33 to 39 s each on one H100.", "r²SCAN+rVV10 single points of a cluster lifted off its slab, with the search for lower states, in the DFT code (2 atoms): 11 s on one H100.", "r²SCAN+rVV10 relaxation of a clean slab (60 atoms): 79 s on 16 vCPUs (AMD EPYC).", "test of whether clusters break a slab's bonds, on the learned potential PET-MAD-S v1.6.0 (64 atoms): 167 s on 4 vCPUs (AMD EPYC).", "test of whether clusters break a slab's bonds, on the learned potential PET-OMat-S v1.0.0 (64 atoms): 100 s on 4 vCPUs (Intel Xeon).", "drawing of a cluster's random starts, 5 runs (61 to 63 atoms): 3 to 4 s each on 4 vCPUs (AMD EPYC, Intel Xeon).", "PBEsol relaxation of a clean slab, 2 runs (60 atoms): 11 to 75 s each on 16 vCPUs (AMD EPYC).", "rev-vdW-DF2 relaxation of a clean slab, 2 runs (60 atoms): 16 to 112 s each on 16 vCPUs (AMD EPYC).", "r²SCAN+rVV10 single point of a clean slab, with the search for lower states, in the DFT code (60 atoms): 84 s on 16 vCPUs (AMD EPYC).", "r²SCAN+rVV10 states of a free atom in the DFT code (1 atoms): 34 s on 8 vCPUs (AMD EPYC).", "r²SCAN+rVV10 relaxation of a bulk metal in the DFT code (2 atoms): 15 s on 8 vCPUs (AMD EPYC).", "r²SCAN+rVV10 single point of a clean slab, for its band edges, in the DFT code (60 atoms): 10 s on one H200.", "PBEsol single point of a clean slab, with the search for lower states, in the DFT code (60 atoms): 40 s on 16 vCPUs (AMD EPYC).", "PBEsol states of a free atom in the DFT code (1 atoms): 11 s on 8 vCPUs (AMD EPYC).", "PBEsol relaxation of a bulk metal in the DFT code (2 atoms): 9 s on 8 vCPUs (AMD EPYC).", "rev-vdW-DF2 single point of a clean slab, with the search for lower states, in the DFT code (60 atoms): 50 s on 16 vCPUs (AMD EPYC).", "rev-vdW-DF2 states of a free atom in the DFT code (1 atoms): 17 s on 8 vCPUs (AMD EPYC).", "rev-vdW-DF2 relaxation of a bulk metal in the DFT code (2 atoms): 11 s on 8 vCPUs (AMD EPYC).", "HSE06+D3(BJ) single point of a clean slab, with the search for lower states, in the DFT code (60 atoms): 35 s on one H200.", "HSE06+D3(BJ) states of a free atom in the DFT code (1 atoms): 40 s on 8 vCPUs (AMD EPYC 9755).", "HSE06+D3(BJ) single point of a clean slab, for its band edges, in the DFT code (60 atoms): 12 s on one H200."]}